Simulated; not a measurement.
{"material": "P2₁2₁2 Pd₇Se₄(010) on P4₂/mnm TiO₂(101)", "family": "metals on semiconductors and insulators", "design": {"substrate": "TiO2", "film": "Pd7Se4", "fit": 1}, "method": "One abrupt interface between two stoichiometric slabs in vacuum, at 0 K, with the film strained to the substrate. Indices are on the axes of each space group's standard setting. Each crystal was relaxed beforehand in r²SCAN+rVV10 in VASP. The learned potential PET-MAD ranked its faces and endings, and with D3 chose the arrangement, and but for magnetic metals and some other magnets set the film's thinning and inner displacements and each slab's far face, which DFT holds as they are. r²SCAN+rVV10 in our DFT code (PAW, 480 eV, dipole correction) relaxed up to 6 Å on each side of the interface, and the same atoms of each slab alone, for up to three pairs of endings. The values are those of the pair with the highest work of separation less the cost of its two cuts, which is the potential's less what the bare slabs gain in DFT. Band edges are those of the unstrained bulk crystals in HSE06, plus any spin–orbit shift from r²SCAN in VASP, lined up by the atoms' potentials in each slab's middle, and followed to the interface along any field there.", "check_against_measurements": {"summary": "The barriers were compared with published measurements on 249 pairs, whatever face was measured and with a pair's two barriers related by its measured gap, and were 0.45 eV off for electrons and 0.53 for holes (root mean square), with the largest misses on wide gaps. Their differences between two substrates under one metal beat predicting none, though for electrons only narrowly without the gaps of over 5 eV, but those between two metals on one substrate didn't: they were 0.44 eV off against 0.38, though 70% of those measured at 0.2 eV or more had the right sign. The works were compared with those of 62 pairs, mostly from liquid drops on ceramics or glass and then raised by 28% (the median by which the solid metals' calculated surface energies exceed their liquids' measured surface tensions), and were 0.76 J/m² too high on average, most of all on nitrides, SiC and diamond, and their differences were worse than predicting none (1.04 against 0.54 J/m²). The dipole is unchecked. Where two metals' barriers were calculated to differ by 0.65 eV or more, the measured difference was typically a third of that, so a ranking of metals is the calculation's, and may not hold in real contacts. The 25 electron barriers that were calculated at 0.6 eV or less, with 1.5 eV or more for holes, were 0.5 eV too low on average. About a fifth of the library was added after this comparison: most of its magnets, ordered alloys and semimetals, every crystal of over 24 atoms, and those with Pr, Nd or a noble gas. Eleven electron barriers with those metals, seven of them Cr's, were then 0.77 eV off, or 0.43 without Cr on BN, which was 2.2 eV too low. Three more were stopped unfinished.", "properties": {"electron barrier": {"bar": "missed, with an error in a change of substrate of 0.63 eV, against a bar of 0.40 and 1.31 for predicting no change", "least_change_taken_as_resolved": "0.65 eV"}, "hole barrier": {"bar": "missed, with an error in a change of substrate of 0.80 eV, against a bar of 0.40 and 1.71 for predicting no change", "least_change_taken_as_resolved": "0.8 eV"}}, "failed": {"a barrier's change between two metals on one substrate": "an error of 0.44 eV, against a bar of 0.40 and 0.38 for predicting no change", "work of separation": "an error in a change of 1.04 J/m², against a bar of 0.45 and 0.54 for predicting no change"}}, "known_limit": "Against measurements of liquid metals on crystals with a gap, this method's works of separation did worse than predicting no change. They are those of ideal, clean faces, and can be many times the measured ones, above all on diamond, SiC and nitrides.", "warnings": ["Nothing tests how far the two crystals would react in time, or whether this interface could be grown. Other faces, endings or oxygen contents can give very different values."], "caution": "Some of these results are doubtful; see the notes after them.", "substrate": {"formula": "TiO2", "space_group": "P4_2/mnm", "lattice_lengths_A": [4.587, 4.587, 2.957], "face": "(101)", "cells_in_the_ending": 1, "outer_planes_before_relaxing": "O₂, Ti₂ at 0.8 Å, O₂ at 1.5 Å, O₂ at 2.5 Å", "on_the_relaxed_bare_face": "each element's outermost atom lies at a depth of 0.0 Å for O and 0.8 Å for Ti", "hse06_gap_eV": 3.37, "r2scan_rvv10_gap_without_spin_orbit_coupling_eV": 2.21, "spin_orbit_coupling_included": false, "bare_ionisation_energy_eV": 7.54, "bare_electron_affinity_eV": 4.16}, "film": {"formula": "Pd7Se4", "space_group": "P2_12_12", "lattice_lengths_A": [6.988, 10.298, 5.315], "face": "(010)", "cells_in_the_ending": 1, "outer_planes_before_relaxing": "Pd, Pd at 0.5 Å, PdSe₂ at 1.4 Å, Pd at 2.2 Å", "on_the_relaxed_bare_face": "each element's outermost atom lies at a depth of 0.0 Å for Pd and 0.3 Å for Se", "note": "The lattice lengths are the unstrained crystal's, and the bare levels the strained film's.", "bare_work_function_eV": 4.9}, "fit": "2 cells of Pd₇Se₄(010) on 3 of TiO₂(101), with [001] along [10-1], in 75.1 Å² and 210 atoms; the film is strained by +2.7% and −1.5% in the plane and −1.2% along its normal", "values": {"electron_barrier_eV": 0.85, "hole_barrier_eV": 2.52, "work_of_separation_J_per_m2": 0.81, "shortest_distance_across_A": 2.15, "interface_dipole_eV": -0.11}, "standard_errors": {}, "definitions": {"electron_barrier_eV": "The substrate's conduction edge less the Fermi level.", "hole_barrier_eV": "The Fermi level less the substrate's valence edge.", "work_of_separation_J_per_m2": "The energy to part the interface into two relaxed slabs, with the film still strained.", "shortest_distance_across_A": "The shortest distance between an atom of the substrate and one of the film.", "interface_dipole_eV": "How far joining raises the film's levels against the substrate's, from where a common vacuum level puts them."}, "search": ["the learned potential PET-MAD, with D3's dispersion, relaxed 32 placings of 2 pairs of endings, and has a work of separation of 0.86 J/m² for this one", "TiO₂ ends, before relaxing and in one cell of its face, in O₂, Ti₂ at 0.8 Å, O₂ at 1.5 Å, O₂ at 2.5 Å", "Pd₇Se₄ ends, before relaxing and in one cell of its face, in Pd, Pd at 0.5 Å, PdSe₂ at 1.4 Å, Pd at 2.2 Å", "Pd₇Se₄ is chiral, and the search may have laid it in either hand"], "other_endings": ["in the same DFT with Pd₇Se₄ ending in PdSe, PdSe at 0.6 Å, Pd at 1.5 Å, Pd at 2.0 Å, which ranks 0.20 J/m² behind: electron barrier 0.52 eV, hole barrier 2.85 eV, dipole +0.53 eV and work of separation 0.63 J/m², with a bare work function of 5.21 eV for Pd₇Se₄ and Se–O nearest across (its joined cell's furthest atom, of Pd, moved 0.38 Å; less sure, for charge in r²SCAN's own bands)"], "bonding": "shortest distance across 2.15 Å (Pd–O, the film's atom first); contacts within 1.17 times their covalent radii and 0.7 Å of both atoms' shortest: Pd–O 6.7 per nm² at 2.15–2.29 Å, Pd–Ti 5.3 per nm² at 2.63–2.90 Å", "structure": {"cell_A": [[0.0, 5.458, 0.0], [-13.762, 0.0, 0.0], [0.0, 0.0, 48.0]], "symbols": "O O Ti Ti O O O O Ti Ti O O O O Ti Ti O O O O Ti Ti O O O O Ti Ti O O O O Ti Ti O O O O Ti Ti O O O O Ti Ti O O O O Ti Ti O O O O Ti Ti O O O O Ti Ti O O O O Ti Ti O O O O Ti Ti O O O O Ti Ti O O O O Ti Ti O O O O Ti Ti O O O O Ti Ti O O O O Ti Ti O O O O Ti Ti O O O O Ti Ti O O O O Ti Ti O O O O Ti Ti O O O O Ti Ti O O O O Ti Ti O O Se Pd Pd Se Pd Pd Pd Se Se Pd Pd Se Pd Pd Se Pd Pd Pd Se Se Pd Pd Se Pd Pd Se Pd Pd Pd Se Se Pd Pd Se Pd Pd Se Pd Pd Pd Se Se Pd Pd Se Pd Pd Se Pd Pd Pd Se Se Pd Pd Se Pd Pd Se Pd Pd Pd Se Se Pd Pd", "substrate_atoms": 144, "positions_from_the_learned_potential_A": [[-7.84, 4.52, 6.79], [-8.21, 1.8, 6.79], [-8.95, 0.34, 7.59], [-7.11, 3.07, 7.59], [-5.98, 1.43, 8.23], [-5.49, 4.16, 8.23], [-7.81, 2.94, 9.26], [-8.25, 0.21, 9.26], [-9.28, 4.09, 9.94], [-6.77, 1.36, 9.94], [-5.97, 5.3, 10.73], [-5.5, 2.57, 10.73], [-7.77, 1.35, 11.7], [-8.28, 4.08, 11.7], [-9.18, 2.55, 12.47], [-6.88, 5.28, 12.47], [-5.98, 3.73, 13.23], [-5.49, 1.0, 13.23], [-7.78, 5.24, 14.2], [-8.28, 2.51, 14.2], [-9.18, 0.95, 14.96], [-6.88, 3.68, 14.96], [-5.98, 2.12, 15.71], [-5.49, 4.85, 15.71], [-7.78, 3.63, 16.68], [-8.28, 0.91, 16.68], [-9.18, 4.81, 17.44], [-6.88, 2.08, 17.44], [-5.98, 0.52, 18.2], [-5.49, 3.25, 18.2], [-7.78, 2.03, 19.17], [-8.28, 4.76, 19.17], [-9.18, 3.2, 19.93], [-6.88, 0.48, 19.93], [-5.99, 4.4, 20.7], [-5.48, 1.66, 20.71], [-7.79, 0.45, 21.68], [-8.29, 3.19, 21.67], [-9.07, 1.66, 22.41], [-6.91, 4.39, 22.46], [-6.01, 2.78, 23.14], [-5.48, 0.05, 23.15], [-7.79, 4.36, 24.13], [-8.32, 1.59, 24.2], [-9.34, 5.4, 24.78], [-6.75, 2.65, 24.86], [-5.9, 1.22, 25.58], [-5.6, 3.96, 25.59], [-3.26, 4.52, 6.79], [-3.63, 1.8, 6.79], [-4.36, 0.34, 7.59], [-2.52, 3.07, 7.59], [-1.39, 1.43, 8.23], [-0.9, 4.16, 8.23], [-3.22, 2.94, 9.26], [-3.66, 0.21, 9.26], [-4.69, 4.09, 9.94], [-2.19, 1.36, 9.94], [-1.38, 5.3, 10.73], [-0.91, 2.57, 10.73], [-3.18, 1.35, 11.7], [-3.7, 4.08, 11.7], [-4.59, 2.55, 12.47], [-2.29, 5.28, 12.47], [-1.4, 3.73, 13.23], [-0.9, 1.0, 13.23], [-3.19, 5.24, 14.2], [-3.69, 2.51, 14.2], [-4.59, 0.95, 14.96], [-2.29, 3.68, 14.96], [-1.4, 2.12, 15.71], [-0.9, 4.85, 15.71], [-3.19, 3.63, 16.68], [-3.69, 0.91, 16.68], [-4.59, 4.81, 17.44], [-2.29, 2.08, 17.44], [-1.4, 0.52, 18.2], [-0.9, 3.25, 18.2], [-3.19, 2.03, 19.17], [-3.69, 4.76, 19.17], [-4.59, 3.2, 19.93], [-2.29, 0.48, 19.93], [-1.4, 4.39, 20.71], [-0.88, 1.66, 20.72], [-3.18, 0.45, 21.68], [-3.68, 3.17, 21.67], [-4.56, 1.63, 22.45], [-2.39, 4.37, 22.4], [-1.38, 2.77, 23.16], [-0.88, 0.02, 23.16], [-3.2, 4.29, 24.13], [-3.68, 1.61, 24.15], [-4.7, 5.32, 24.88], [-2.17, 2.62, 24.79], [-1.41, 1.18, 25.63], [-0.98, 3.96, 25.62], [-12.43, 4.52, 6.79], [-12.8, 1.8, 6.79], [-13.53, 0.34, 7.59], [-11.7, 3.07, 7.59], [-10.57, 1.43, 8.23], [-10.08, 4.16, 8.23], [-12.39, 2.94, 9.26], [-12.84, 0.21, 9.26], [-0.11, 4.09, 9.94], [-11.36, 1.36, 9.94], [-10.56, 5.3, 10.73], [-10.09, 2.57, 10.73], [-12.36, 1.35, 11.7], [-12.87, 4.08, 11.7], [0.0, 2.55, 12.47], [-11.47, 5.28, 12.47], [-10.57, 3.73, 13.23], [-10.07, 1.0, 13.23], [-12.37, 5.24, 14.2], [-12.86, 2.51, 14.2], [0.0, 0.95, 14.96], [-11.47, 3.68, 14.96], [-10.57, 2.12, 15.71], [-10.07, 4.85, 15.71], [-12.37, 3.63, 16.68], [-12.86, 0.91, 16.68], [0.0, 4.81, 17.44], [-11.47, 2.08, 17.44], [-10.57, 0.52, 18.2], [-10.07, 3.25, 18.2], [-12.37, 2.03, 19.17], [-12.86, 4.76, 19.17], [0.0, 3.2, 19.93], [-11.47, 0.48, 19.93], [-10.6, 4.38, 20.73], [-10.07, 1.66, 20.71], [-12.37, 0.44, 21.69], [-12.87, 3.18, 21.7], [-13.71, 1.64, 22.43], [-11.53, 4.37, 22.41], [-10.59, 2.77, 23.14], [-10.11, 0.06, 23.16], [-12.34, 4.29, 24.25], [-12.87, 1.58, 24.2], [-0.11, 5.35, 24.8], [-11.32, 2.63, 24.79], [-10.54, 1.17, 25.68], [-10.04, 3.89, 25.58], [-11.78, 1.49, 41.21], [-10.02, 3.16, 40.89], [-13.43, 3.13, 40.52], [-8.3, 4.86, 40.64], [-11.53, 5.09, 39.68], [-9.3, 1.17, 39.22], [-0.3, 4.87, 38.35], [-0.31, 2.18, 38.36], [-10.6, 3.18, 38.39], [-11.91, 1.25, 37.51], [-9.7, 4.97, 37.03], [-12.83, 4.88, 36.14], [-7.72, 3.14, 36.06], [-11.2, 3.11, 35.6], [-9.39, 1.4, 35.54], [-13.13, 1.26, 34.63], [-8.46, 5.06, 34.14], [-10.59, 1.39, 33.29], [-10.59, 4.06, 33.3], [-0.27, 3.13, 33.31], [-12.72, 5.02, 32.44], [-8.05, 1.28, 31.97], [-11.92, 1.47, 31.12], [-10.09, 3.15, 30.97], [-13.59, 3.24, 30.52], [-8.34, 4.86, 30.48], [-11.49, 5.13, 29.58], [-9.22, 1.18, 29.05], [-0.17, 5.24, 28.39], [-0.13, 2.38, 28.27], [-10.56, 3.2, 28.45], [-11.9, 1.44, 27.41], [-8.54, 3.16, 26.92], [-4.9, 1.49, 41.21], [-3.13, 3.16, 40.89], [-6.54, 3.13, 40.52], [-1.42, 4.86, 40.64], [-4.65, 5.09, 39.68], [-2.41, 1.17, 39.22], [-7.18, 4.87, 38.35], [-7.19, 2.18, 38.36], [-3.72, 3.18, 38.39], [-5.02, 1.25, 37.51], [-2.82, 4.97, 37.03], [-5.95, 4.88, 36.14], [-0.84, 3.14, 36.06], [-4.31, 3.11, 35.6], [-2.51, 1.4, 35.54], [-6.25, 1.26, 34.63], [-1.57, 5.06, 34.14], [-3.71, 1.39, 33.29], [-3.71, 4.06, 33.3], [-7.15, 3.13, 33.31], [-5.84, 5.02, 32.44], [-1.17, 1.28, 31.98], [-4.87, 1.39, 31.08], [-3.08, 3.1, 31.05], [-6.54, 3.14, 30.55], [-1.68, 5.02, 30.37], [-4.38, 5.02, 29.56], [-2.4, 1.56, 28.89], [-6.91, 5.03, 28.41], [-6.96, 2.1, 28.34], [-3.67, 3.42, 27.89], [-4.77, 1.17, 27.42], [-2.53, 5.17, 26.74]], "relaxed_positions_A": [[-7.84, 4.52, 6.79], [-8.21, 1.8, 6.79], [-8.95, 0.34, 7.59], [-7.11, 3.07, 7.59], [-5.98, 1.43, 8.23], [-5.49, 4.16, 8.23], [-7.81, 2.94, 9.26], [-8.25, 0.21, 9.26], [-9.28, 4.09, 9.94], [-6.77, 1.36, 9.94], [-5.97, 5.3, 10.73], [-5.5, 2.57, 10.73], [-7.77, 1.35, 11.7], [-8.28, 4.08, 11.7], [-9.18, 2.55, 12.47], [-6.88, 5.28, 12.47], [-5.98, 3.73, 13.23], [-5.49, 1.0, 13.23], [-7.78, 5.24, 14.2], [-8.28, 2.51, 14.2], [-9.18, 0.95, 14.96], [-6.88, 3.68, 14.96], [-5.98, 2.12, 15.71], [-5.49, 4.85, 15.71], [-7.78, 3.63, 16.68], [-8.28, 0.91, 16.68], [-9.18, 4.81, 17.44], [-6.88, 2.08, 17.44], [-5.98, 0.52, 18.2], [-5.49, 3.25, 18.2], [-7.78, 2.03, 19.17], [-8.28, 4.76, 19.17], [-9.18, 3.2, 19.93], [-6.88, 0.48, 19.93], [-5.98, 4.39, 20.67], [-5.48, 1.66, 20.68], [-7.78, 0.44, 21.66], [-8.29, 3.18, 21.65], [-9.05, 1.63, 22.4], [-6.88, 4.34, 22.47], [-6.02, 2.76, 23.13], [-5.45, 0.03, 23.14], [-7.78, 4.38, 24.11], [-8.32, 1.59, 24.15], [-9.32, 5.4, 24.79], [-6.8, 2.67, 24.95], [-5.93, 1.19, 25.55], [-5.55, 3.93, 25.56], [-3.26, 4.52, 6.79], [-3.63, 1.8, 6.79], [-4.36, 0.34, 7.59], [-2.52, 3.07, 7.59], [-1.39, 1.43, 8.23], [-0.9, 4.16, 8.23], [-3.22, 2.94, 9.26], [-3.66, 0.21, 9.26], [-4.69, 4.09, 9.94], [-2.19, 1.36, 9.94], [-1.38, 5.3, 10.73], [-0.91, 2.57, 10.73], [-3.18, 1.35, 11.7], [-3.7, 4.08, 11.7], [-4.59, 2.55, 12.47], [-2.29, 5.28, 12.47], [-1.4, 3.73, 13.23], [-0.9, 1.0, 13.23], [-3.19, 5.24, 14.2], [-3.69, 2.51, 14.2], [-4.59, 0.95, 14.96], [-2.29, 3.68, 14.96], [-1.4, 2.12, 15.71], [-0.9, 4.85, 15.71], [-3.19, 3.63, 16.68], [-3.69, 0.91, 16.68], [-4.59, 4.81, 17.44], [-2.29, 2.08, 17.44], [-1.4, 0.52, 18.2], [-0.9, 3.25, 18.2], [-3.19, 2.03, 19.17], [-3.69, 4.76, 19.17], [-4.59, 3.2, 19.93], [-2.29, 0.48, 19.93], [-1.4, 4.38, 20.68], [-0.88, 1.65, 20.7], [-3.18, 0.45, 21.66], [-3.69, 3.16, 21.66], [-4.6, 1.63, 22.47], [-2.4, 4.36, 22.4], [-1.38, 2.75, 23.15], [-0.87, 0.01, 23.14], [-3.19, 4.3, 24.11], [-3.69, 1.62, 24.14], [-4.68, 5.33, 24.89], [-2.16, 2.62, 24.79], [-1.4, 1.17, 25.62], [-0.99, 3.95, 25.6], [-12.43, 4.52, 6.79], [-12.8, 1.8, 6.79], [-13.53, 0.34, 7.59], [-11.7, 3.07, 7.59], [-10.57, 1.43, 8.23], [-10.08, 4.16, 8.23], [-12.39, 2.94, 9.26], [-12.84, 0.21, 9.26], [-0.11, 4.09, 9.94], [-11.36, 1.36, 9.94], [-10.56, 5.3, 10.73], [-10.09, 2.57, 10.73], [-12.36, 1.35, 11.7], [-12.87, 4.08, 11.7], [0.0, 2.55, 12.47], [-11.47, 5.28, 12.47], [-10.57, 3.73, 13.23], [-10.07, 1.0, 13.23], [-12.37, 5.24, 14.2], [-12.86, 2.51, 14.2], [0.0, 0.95, 14.96], [-11.47, 3.68, 14.96], [-10.57, 2.12, 15.71], [-10.07, 4.85, 15.71], [-12.37, 3.63, 16.68], [-12.86, 0.91, 16.68], [0.0, 4.81, 17.44], [-11.47, 2.08, 17.44], [-10.57, 0.52, 18.2], [-10.07, 3.25, 18.2], [-12.37, 2.03, 19.17], [-12.86, 4.76, 19.17], [0.0, 3.2, 19.93], [-11.47, 0.48, 19.93], [-10.59, 4.37, 20.71], [-10.07, 1.65, 20.68], [-12.37, 0.43, 21.67], [-12.87, 3.17, 21.68], [-13.71, 1.63, 22.42], [-11.52, 4.35, 22.41], [-10.6, 2.74, 23.11], [-10.1, 0.04, 23.14], [-12.34, 4.28, 24.23], [-12.87, 1.56, 24.17], [-0.11, 5.34, 24.8], [-11.31, 2.62, 24.78], [-10.55, 1.15, 25.66], [-10.03, 3.86, 25.53], [-11.79, 1.56, 41.23], [-10.03, 3.23, 40.9], [-13.44, 3.2, 40.54], [-8.31, 4.93, 40.66], [-11.54, 5.16, 39.7], [-9.3, 1.24, 39.23], [-0.3, 4.95, 38.36], [-0.32, 2.25, 38.38], [-10.61, 3.25, 38.41], [-11.92, 1.33, 37.52], [-9.71, 5.05, 37.04], [-12.84, 4.95, 36.16], [-7.73, 3.21, 36.07], [-11.21, 3.19, 35.61], [-9.4, 1.47, 35.55], [-13.14, 1.33, 34.64], [-8.47, 5.13, 34.15], [-10.6, 1.46, 33.3], [-10.6, 4.13, 33.31], [-0.28, 3.2, 33.33], [-12.73, 5.1, 32.45], [-8.06, 1.35, 31.97], [-11.88, 1.53, 31.13], [-10.07, 3.19, 30.97], [-13.53, 3.3, 30.56], [-8.37, 4.94, 30.47], [-11.47, 5.15, 29.62], [-9.25, 1.28, 29.04], [-0.16, 5.27, 28.44], [-0.14, 2.38, 28.33], [-10.61, 3.29, 28.38], [-11.92, 1.46, 27.37], [-8.51, 3.17, 26.88], [-4.91, 1.56, 41.23], [-3.14, 3.23, 40.9], [-6.55, 3.2, 40.54], [-1.43, 4.93, 40.66], [-4.66, 5.16, 39.7], [-2.42, 1.24, 39.23], [-7.19, 4.95, 38.36], [-7.2, 2.25, 38.38], [-3.73, 3.25, 38.41], [-5.03, 1.33, 37.52], [-2.83, 5.05, 37.04], [-5.96, 4.95, 36.16], [-0.84, 3.21, 36.07], [-4.32, 3.19, 35.61], [-2.52, 1.47, 35.55], [-6.26, 1.33, 34.64], [-1.58, 5.13, 34.15], [-3.72, 1.46, 33.3], [-3.72, 4.13, 33.31], [-7.16, 3.2, 33.33], [-5.85, 5.1, 32.45], [-1.17, 1.36, 32.0], [-4.88, 1.46, 31.09], [-3.08, 3.15, 31.03], [-6.56, 3.22, 30.59], [-1.65, 5.06, 30.43], [-4.42, 5.05, 29.6], [-2.43, 1.56, 28.91], [-6.98, 5.09, 28.43], [-6.93, 2.17, 28.34], [-3.7, 3.45, 27.94], [-4.78, 1.16, 27.44], [-2.52, 5.18, 26.77]], "largest_force_eV_per_A": 0.043}, "notes_on_the_results": {"warnings": ["The joined cell has rearranged, moving an atom of Pd in Pd₇Se₄ by 2.2 Å, and another search could end elsewhere.", "Alone, the slab of Pd₇Se₄ has rearranged, moving an atom of Pd by 1.9 Å. Its bare levels are that slab's, and the work is measured against it."]}, "run_times": ["structure search with the learned potential PET-MAD and D3 (210 atoms): 408 s on 16 vCPUs (AMD EPYC).", "r²SCAN+rVV10 potentials and edges of a bulk crystal in our DFT code (6 atoms): 4 s on 16 vCPUs (AMD EPYC).", "HSE06 band edges of a bulk crystal in our DFT code (6 atoms): 6 s on 16 vCPUs (AMD EPYC).", "r²SCAN+rVV10 relaxation of a slab in our DFT code, 5 runs (66 to 210 atoms): 183 to 3,754 s each on 16 vCPUs (Intel Xeon).", "r²SCAN+rVV10 single point of a slab in our DFT code, 5 runs (66 to 210 atoms): 89 to 979 s each on 16 vCPUs (AMD EPYC, Intel Xeon)."]}